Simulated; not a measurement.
{"material": "P6₃/mmc V₂AlC(0001) on Pnna SnWO₄(010)", "family": "metals on semiconductors and insulators", "design": {"substrate": "SnWO4", "film": "V2AlC", "fit": 1}, "method": "One abrupt interface between two stoichiometric slabs in vacuum, at 0 K, with the film strained to the substrate. Indices are on the axes of each space group's standard setting. Each crystal was relaxed beforehand in r²SCAN+rVV10 in VASP. The learned potential PET-MAD ranked its faces and endings, and with D3 chose the arrangement, and but for magnetic metals and some other magnets set the film's thinning and inner displacements and each slab's far face, which DFT holds as they are. r²SCAN+rVV10 in our DFT code (PAW, 480 eV, dipole correction) relaxed up to 6 Å on each side of the interface, and the same atoms of each slab alone, for up to three pairs of endings. The values are those of the pair with the highest work of separation less the cost of its two cuts, which is the potential's less what the bare slabs gain in DFT. Band edges are those of the unstrained bulk crystals in HSE06, plus any spin–orbit shift from r²SCAN in VASP, lined up by the atoms' potentials in each slab's middle, and followed to the interface along any field there.", "check_against_measurements": {"summary": "The barriers were compared with published measurements on 249 pairs, whatever face was measured and with a pair's two barriers related by its measured gap, and were 0.45 eV off for electrons and 0.53 for holes (root mean square), with the largest misses on wide gaps. Their differences between two substrates under one metal beat predicting none, though for electrons only narrowly without the gaps of over 5 eV, but those between two metals on one substrate didn't: they were 0.44 eV off against 0.38, though 70% of those measured at 0.2 eV or more had the right sign. The works were compared with those of 62 pairs, mostly from liquid drops on ceramics or glass and then raised by 28% (the median by which the solid metals' calculated surface energies exceed their liquids' measured surface tensions), and were 0.76 J/m² too high on average, most of all on nitrides, SiC and diamond, and their differences were worse than predicting none (1.04 against 0.54 J/m²). The dipole is unchecked. Where two metals' barriers were calculated to differ by 0.65 eV or more, the measured difference was typically a third of that, so a ranking of metals is the calculation's, and may not hold in real contacts. The 25 electron barriers that were calculated at 0.6 eV or less, with 1.5 eV or more for holes, were 0.5 eV too low on average. About a fifth of the library was added after this comparison: most of its magnets, ordered alloys and semimetals, every crystal of over 24 atoms, and those with Pr, Nd or a noble gas. Eleven electron barriers with those metals, seven of them Cr's, were then 0.77 eV off, or 0.43 without Cr on BN, which was 2.2 eV too low. Three more were stopped unfinished.", "properties": {"electron barrier": {"bar": "missed, with an error in a change of substrate of 0.63 eV, against a bar of 0.40 and 1.31 for predicting no change", "least_change_taken_as_resolved": "0.65 eV"}, "hole barrier": {"bar": "missed, with an error in a change of substrate of 0.80 eV, against a bar of 0.40 and 1.71 for predicting no change", "least_change_taken_as_resolved": "0.8 eV"}}, "failed": {"a barrier's change between two metals on one substrate": "an error of 0.44 eV, against a bar of 0.40 and 0.38 for predicting no change", "work of separation": "an error in a change of 1.04 J/m², against a bar of 0.45 and 0.54 for predicting no change"}}, "known_limit": "Against measurements of liquid metals on crystals with a gap, this method's works of separation did worse than predicting no change. They are those of ideal, clean faces, and can be many times the measured ones, above all on diamond, SiC and nitrides.", "warnings": ["Nothing tests how far the two crystals would react in time, or whether this interface could be grown. Other faces, endings or oxygen contents can give very different values."], "caution": "Some of these results are doubtful; see the notes after them.", "substrate": {"formula": "SnWO4", "space_group": "Pnna", "lattice_lengths_A": [5.564, 11.667, 4.98], "face": "(010)", "cells_in_the_ending": 1, "outer_planes_before_relaxing": "Sn, O₂ at 1.2 Å, O₂ at 2.4 Å, W₂ at 2.9 Å (the cut goes through a plane of Sn₂, and leaves it partly filled, with Sn)", "on_the_relaxed_bare_face": "each element's outermost atom lies at a depth of 0.0 Å for Sn, 0.8 Å for O and 2.5 Å for W", "hse06_gap_eV": 1.78, "r2scan_rvv10_gap_without_spin_orbit_coupling_eV": 1.25, "spin_orbit_coupling_included": true, "bare_ionisation_energy_eV": 5.54, "bare_electron_affinity_eV": 3.76}, "film": {"formula": "V2AlC", "space_group": "P6_3/mmc", "lattice_lengths_A": [2.88, 2.88, 13.097], "face": "(0001)", "cells_in_the_ending": 1, "outer_planes_before_relaxing": "V, C at 1.1 Å, V at 2.3 Å", "on_the_relaxed_bare_face": "each element's outermost atom lies at a depth of 0.0 Å for V, 1.1 Å for C and 4.4 Å for Al", "note": "The lattice lengths are the unstrained crystal's, and the bare levels the strained film's.", "bare_work_function_eV": 4.98}, "fit": "4 cells of V₂AlC(0001) on 1 of SnWO₄(010), with [1-100] along [001], in 27.7 Å² and 80 atoms; the film is strained by −0.2% and −3.4% in the plane and +1.0% along its normal", "values": {"electron_barrier_eV": 0.37, "hole_barrier_eV": 1.41, "work_of_separation_J_per_m2": 1.3, "shortest_distance_across_A": 2.54, "interface_dipole_eV": 0.85}, "standard_errors": {}, "definitions": {"electron_barrier_eV": "The substrate's conduction edge less the Fermi level.", "hole_barrier_eV": "The Fermi level less the substrate's valence edge.", "work_of_separation_J_per_m2": "The energy to part the interface into two relaxed slabs, with the film still strained.", "shortest_distance_across_A": "The shortest distance between an atom of the substrate and one of the film.", "interface_dipole_eV": "How far joining raises the film's levels against the substrate's, from where a common vacuum level puts them."}, "search": ["the learned potential PET-MAD, with D3's dispersion, relaxed 32 placings of 2 pairs of endings, and has a work of separation of 1.55 J/m² for this one", "SnWO₄ ends, before relaxing and in one cell of its face, in Sn, O₂ at 1.2 Å, O₂ at 2.4 Å, W₂ at 2.9 Å (the cut goes through a plane of Sn₂, and leaves it partly filled, with Sn)", "V₂AlC ends, before relaxing and in one cell of its face, in V, C at 1.1 Å, V at 2.3 Å"], "other_endings": ["in the same DFT with V₂AlC ending in Al, V at 2.1 Å, which ranks 0.88 J/m² behind: electron barrier 0.22 eV, hole barrier 1.56 eV, dipole +0.30 eV and work of separation 0.36 J/m², with a bare work function of 4.27 eV for V₂AlC and Al–Sn nearest across (its joined cell's furthest atom, of Sn, moved 0.52 Å; less sure, for charge in r²SCAN's own bands)"], "bonding": "shortest distance across 2.54 Å (V–Sn, the film's atom first); contacts within 1.17 times their covalent radii and 0.7 Å of both atoms' shortest: V–Sn 10.8 per nm² at 2.54–3.12 Å", "structure": {"cell_A": [[4.98, 0.0, 0.0], [0.0, 5.564, 0.0], [0.0, 0.0, 50.4]], "symbols": "Sn O O O O W W O O O O Sn Sn O O O O W W O O O O Sn Sn O O O O W W O O O O Sn Sn O O O O W W O O O O Sn Al V C V Al V C V Al V C V Al V C V Al V C V Al V C V Al V C V Al V C V", "substrate_atoms": 48, "positions_from_the_learned_potential_A": [[3.76, 3.9, 7.31], [0.46, 4.72, 8.21], [4.38, 2.09, 8.16], [2.32, 0.75, 9.29], [2.75, 3.66, 9.25], [3.7, 1.72, 9.82], [1.23, 4.56, 9.87], [4.81, 0.43, 10.4], [0.26, 3.18, 10.43], [1.99, 5.02, 11.56], [2.98, 2.25, 11.49], [3.59, 4.17, 12.72], [1.39, 1.39, 12.72], [2.98, 0.55, 13.94], [2.0, 3.33, 13.94], [4.98, 4.86, 15.08], [0.0, 2.08, 15.08], [1.24, 3.68, 15.64], [3.73, 0.89, 15.64], [2.49, 4.86, 16.2], [2.49, 2.08, 16.2], [4.49, 0.55, 17.34], [0.49, 3.33, 17.34], [3.88, 4.17, 18.56], [1.1, 1.39, 18.56], [0.49, 5.01, 19.77], [4.49, 2.23, 19.77], [2.49, 0.7, 20.92], [2.49, 3.48, 20.92], [3.73, 1.89, 21.47], [1.24, 4.67, 21.47], [0.0, 0.7, 22.03], [4.98, 3.48, 22.03], [2.0, 5.01, 23.17], [2.98, 2.23, 23.17], [3.59, 4.17, 24.39], [1.39, 1.39, 24.39], [2.98, 0.57, 25.62], [2.02, 3.34, 25.67], [0.16, 5.13, 26.72], [4.76, 2.35, 26.75], [1.28, 3.85, 27.32], [3.75, 0.99, 27.29], [2.64, 4.86, 27.9], [2.28, 1.96, 27.94], [4.59, 0.77, 28.95], [0.54, 3.5, 28.97], [1.2, 1.71, 29.76], [0.66, 4.69, 43.09], [4.79, 0.52, 40.88], [3.95, 4.69, 39.74], [0.63, 4.69, 38.59], [4.76, 0.52, 36.43], [0.62, 4.69, 34.26], [3.93, 4.69, 33.1], [4.77, 0.5, 31.99], [0.66, 1.91, 43.09], [4.79, 3.3, 40.88], [3.95, 1.91, 39.74], [0.63, 1.91, 38.59], [4.76, 3.3, 36.43], [0.64, 1.91, 34.26], [3.99, 1.92, 33.11], [4.79, 3.32, 31.97], [3.15, 0.52, 43.09], [2.3, 1.91, 40.88], [1.46, 0.52, 39.74], [3.12, 0.52, 38.59], [2.27, 1.91, 36.43], [3.12, 0.52, 34.26], [1.45, 0.51, 33.11], [2.33, 1.9, 32.05], [3.15, 3.3, 43.09], [2.3, 4.69, 40.88], [1.46, 3.3, 39.74], [3.12, 3.3, 38.59], [2.27, 4.69, 36.43], [3.13, 3.3, 34.26], [1.46, 3.31, 33.1], [2.29, 4.69, 31.98]], "relaxed_positions_A": [[3.76, 3.9, 7.31], [0.46, 4.72, 8.21], [4.38, 2.09, 8.16], [2.32, 0.75, 9.29], [2.75, 3.66, 9.25], [3.7, 1.72, 9.82], [1.23, 4.56, 9.87], [4.81, 0.43, 10.4], [0.26, 3.18, 10.43], [1.99, 5.02, 11.56], [2.98, 2.25, 11.49], [3.59, 4.17, 12.72], [1.39, 1.39, 12.72], [2.98, 0.55, 13.94], [2.0, 3.33, 13.94], [4.98, 4.86, 15.08], [0.0, 2.08, 15.08], [1.24, 3.68, 15.64], [3.73, 0.89, 15.64], [2.49, 4.86, 16.2], [2.49, 2.08, 16.2], [4.49, 0.55, 17.34], [0.49, 3.33, 17.34], [3.88, 4.17, 18.56], [1.1, 1.39, 18.56], [0.49, 5.01, 19.77], [4.49, 2.23, 19.77], [2.49, 0.7, 20.92], [2.49, 3.48, 20.92], [3.73, 1.89, 21.47], [1.24, 4.67, 21.47], [0.0, 0.7, 22.03], [4.98, 3.48, 22.03], [2.0, 5.01, 23.17], [2.98, 2.23, 23.17], [3.59, 4.17, 24.39], [1.39, 1.39, 24.39], [2.99, 0.55, 25.58], [2.02, 3.32, 25.63], [0.17, 5.16, 26.67], [4.74, 2.38, 26.67], [1.29, 3.88, 27.28], [3.77, 1.02, 27.25], [2.64, 4.87, 27.87], [2.28, 1.96, 27.88], [4.59, 0.83, 28.9], [0.53, 3.5, 28.9], [1.23, 1.75, 29.77], [0.57, 4.61, 43.16], [4.7, 0.44, 40.95], [3.86, 4.61, 39.82], [0.54, 4.61, 38.66], [4.67, 0.44, 36.5], [0.54, 4.61, 34.33], [3.87, 4.62, 33.17], [4.71, 0.43, 32.05], [0.57, 1.83, 43.16], [4.7, 3.22, 40.95], [3.86, 1.83, 39.82], [0.54, 1.83, 38.66], [4.67, 3.22, 36.5], [0.55, 1.83, 34.33], [3.9, 1.83, 33.16], [4.73, 3.25, 32.06], [3.06, 0.44, 43.16], [2.21, 1.83, 40.95], [1.37, 0.44, 39.82], [3.03, 0.44, 38.66], [2.18, 1.83, 36.5], [3.04, 0.44, 34.33], [1.37, 0.43, 33.17], [2.24, 1.81, 32.1], [3.06, 3.22, 43.16], [2.21, 4.61, 40.95], [1.37, 3.22, 39.82], [3.03, 3.22, 38.66], [2.18, 4.61, 36.5], [3.04, 3.23, 34.33], [1.38, 3.22, 33.17], [2.23, 4.6, 32.05]], "largest_force_eV_per_A": 0.072}, "notes_on_the_results": {"warnings": ["SnWO₄'s bare levels, and so the dipole, are those of its partly filled plane, and may be far from a real surface's. So may the line-up, where the crystals hardly bond."]}, "run_times": ["structure search with the learned potential PET-MAD and D3 (80 atoms): 155 s on 16 vCPUs (AMD EPYC).", "r²SCAN+rVV10 potentials and edges of a bulk crystal in our DFT code (24 atoms): 9 s on 16 vCPUs (AMD EPYC).", "HSE06 band edges of a bulk crystal in our DFT code (24 atoms): 11 s on 60 vCPUs (AMD EPYC).", "r²SCAN+rVV10 relaxation of a slab in our DFT code, 5 runs (32 to 80 atoms): 38 to 529 s each on 16 vCPUs (Intel Xeon).", "r²SCAN+rVV10 single point of a slab in our DFT code, 5 runs (32 to 80 atoms): 34 to 547 s each on 16 vCPUs (Intel Xeon)."]}